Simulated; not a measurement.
{"material": "Pm-3m ZrRh₃(100) on Pm-3m BaZrO₃(100)", "family": "metals on semiconductors and insulators", "design": {"substrate": "BaZrO3", "film": "ZrRh3", "fit": 1}, "method": "One abrupt interface between two stoichiometric slabs in vacuum, at 0 K, with the film strained to the substrate. Indices are on the axes of each space group's standard setting. Each crystal was relaxed beforehand in r²SCAN+rVV10 in VASP. The learned potential PET-MAD ranked its faces and endings, and with D3 chose the arrangement, and but for magnetic metals and some other magnets set the film's thinning and inner displacements and each slab's far face, which DFT holds as they are. r²SCAN+rVV10 in our DFT code (PAW, 480 eV, dipole correction) relaxed up to 6 Å on each side of the interface, and the same atoms of each slab alone, for up to three pairs of endings. The values are those of the pair with the highest work of separation less the cost of its two cuts, which is the potential's less what the bare slabs gain in DFT. Band edges are those of the unstrained bulk crystals in HSE06, plus any spin–orbit shift from r²SCAN in VASP, lined up by the atoms' potentials in each slab's middle, and followed to the interface along any field there.", "check_against_measurements": {"summary": "The barriers were compared with published measurements on 249 pairs, whatever face was measured and with a pair's two barriers related by its measured gap, and were 0.45 eV off for electrons and 0.53 for holes (root mean square), with the largest misses on wide gaps. Their differences between two substrates under one metal beat predicting none, though for electrons only narrowly without the gaps of over 5 eV, but those between two metals on one substrate didn't: they were 0.44 eV off against 0.38, though 70% of those measured at 0.2 eV or more had the right sign. The works were compared with those of 62 pairs, mostly from liquid drops on ceramics or glass and then raised by 28% (the median by which the solid metals' calculated surface energies exceed their liquids' measured surface tensions), and were 0.76 J/m² too high on average, most of all on nitrides, SiC and diamond, and their differences were worse than predicting none (1.04 against 0.54 J/m²). The dipole is unchecked. Where two metals' barriers were calculated to differ by 0.65 eV or more, the measured difference was typically a third of that, so a ranking of metals is the calculation's, and may not hold in real contacts. The 25 electron barriers that were calculated at 0.6 eV or less, with 1.5 eV or more for holes, were 0.5 eV too low on average. About a fifth of the library was added after this comparison: most of its magnets, ordered alloys and semimetals, every crystal of over 24 atoms, and those with Pr, Nd or a noble gas. Eleven electron barriers with those metals, seven of them Cr's, were then 0.77 eV off, or 0.43 without Cr on BN, which was 2.2 eV too low. Three more were stopped unfinished.", "properties": {"electron barrier": {"bar": "missed, with an error in a change of substrate of 0.63 eV, against a bar of 0.40 and 1.31 for predicting no change", "least_change_taken_as_resolved": "0.65 eV"}, "hole barrier": {"bar": "missed, with an error in a change of substrate of 0.80 eV, against a bar of 0.40 and 1.71 for predicting no change", "least_change_taken_as_resolved": "0.8 eV"}}, "failed": {"a barrier's change between two metals on one substrate": "an error of 0.44 eV, against a bar of 0.40 and 0.38 for predicting no change", "work of separation": "an error in a change of 1.04 J/m², against a bar of 0.45 and 0.54 for predicting no change"}}, "known_limit": "Against measurements of liquid metals on crystals with a gap, this method's works of separation did worse than predicting no change. They are those of ideal, clean faces, and can be many times the measured ones, above all on diamond, SiC and nitrides.", "warnings": ["Nothing tests how far the two crystals would react in time, or whether this interface could be grown. Other faces, endings or oxygen contents can give very different values."], "substrate": {"formula": "BaZrO3", "space_group": "Pm-3m", "lattice_lengths_A": [4.195, 4.195, 4.195], "face": "(100)", "cells_in_the_ending": 1, "outer_planes_before_relaxing": "ZrO₂, BaO at 2.1 Å", "on_the_relaxed_bare_face": "each element's outermost atom lies at a depth of 0.0 Å for O, 0.0 Å for Zr and 1.9 Å for Ba", "hse06_gap_eV": 4.68, "r2scan_rvv10_gap_without_spin_orbit_coupling_eV": 3.74, "spin_orbit_coupling_included": true, "bare_ionisation_energy_eV": 6.45, "bare_electron_affinity_eV": 1.77}, "film": {"formula": "ZrRh3", "space_group": "Pm-3m", "lattice_lengths_A": [3.922, 3.922, 3.922], "face": "(100)", "cells_in_the_ending": 1, "outer_planes_before_relaxing": "ZrRh, Rh₂ at 2.0 Å", "on_the_relaxed_bare_face": "each element's outermost atom lies at a depth of 0.0 Å for Rh and 0.0 Å for Zr", "note": "The lattice lengths are the unstrained crystal's, and the bare levels the strained film's.", "bare_work_function_eV": 4.66}, "fit": "5 cells of ZrRh₃(100) on 4 of BaZrO₃(100), with [02-1] along [010], in 70.4 Å² and 160 atoms; the film is strained by −4.3% and −4.3% in the plane and +4.5% along its normal", "values": {"electron_barrier_eV": 0.77, "hole_barrier_eV": 3.91, "work_of_separation_J_per_m2": 1.74, "shortest_distance_across_A": 2.2, "interface_dipole_eV": 2.12}, "standard_errors": {}, "definitions": {"electron_barrier_eV": "The substrate's conduction edge less the Fermi level.", "hole_barrier_eV": "The Fermi level less the substrate's valence edge.", "work_of_separation_J_per_m2": "The energy to part the interface into two relaxed slabs, with the film still strained.", "shortest_distance_across_A": "The shortest distance between an atom of the substrate and one of the film.", "interface_dipole_eV": "How far joining raises the film's levels against the substrate's, from where a common vacuum level puts them."}, "search": ["the learned potential PET-MAD, with D3's dispersion, relaxed 32 placings of 4 pairs of endings, and has a work of separation of 1.83 J/m² for this one", "BaZrO₃ ends, before relaxing and in one cell of its face, in ZrO₂, BaO at 2.1 Å", "ZrRh₃ ends, before relaxing and in one cell of its face, in ZrRh, Rh₂ at 2.0 Å"], "other_endings": ["in the same DFT with ZrRh₃ ending in Rh₂, ZrRh at 2.0 Å, which ranks 0.17 J/m² behind: electron barrier 1.51 eV, hole barrier 3.16 eV, dipole +1.56 eV and work of separation 1.56 J/m², with a bare work function of 4.85 eV for ZrRh₃ and Rh–O nearest across (its joined cell's furthest atom, of O, moved 0.33 Å)", "in the same DFT with BaZrO₃ ending in BaO, ZrO₂ at 2.1 Å, which ranks 0.36 J/m² behind: electron barrier 0.36 eV, hole barrier 4.32 eV, dipole +4.20 eV and work of separation 1.38 J/m², with a bare ionisation energy of 4.78 eV for BaZrO₃ and Zr–O nearest across (its joined cell's furthest atom, of Zr, moved 1.18 Å; less sure, for a slab that may have changed form)"], "bonding": "shortest distance across 2.20 Å (Rh–O, the film's atom first); contacts within 1.17 times their covalent radii and 0.7 Å of both atoms' shortest: Rh–O 5.7 per nm² at 2.20 Å, Zr–O 5.7 per nm² at 2.26 Å, Rh–Zr 7.1 per nm² at 2.58–2.87 Å, Zr–Zr 1.4 per nm² at 3.01 Å", "structure": {"cell_A": [[8.389, 0.0, 0.0], [0.0, 8.389, 0.0], [0.0, 0.0, 44.8]], "symbols": "Ba O Zr O O Ba O Zr O O Ba O Zr O O Ba O Zr O O Ba O Zr O O Ba O Zr O O Ba O Zr O O Ba O Zr O O Ba O Zr O O Ba O Zr O O Ba O Zr O O Ba O Zr O O Ba O Zr O O Ba O Zr O O Ba O Zr O O Ba O Zr O O Ba O Zr O O Ba O Zr O O Ba O Zr O O Ba O Zr O O Rh Rh Zr Rh Rh Rh Zr Rh Rh Rh Zr Rh Rh Rh Zr Rh Rh Rh Zr Rh Rh Rh Zr Rh Rh Rh Zr Rh Rh Rh Zr Rh Rh Rh Zr Rh Rh Rh Zr Rh Rh Rh Zr Rh Rh Rh Zr Rh Rh Rh Zr Rh Rh Rh Zr Rh Rh Rh Zr Rh", "substrate_atoms": 100, "positions_from_the_learned_potential_A": [[0.01, 0.0, 6.85], [2.09, 2.09, 6.7], [2.1, 2.1, 8.74], [8.39, 2.09, 8.77], [2.1, 8.39, 8.77], [0.0, 8.39, 10.92], [2.1, 2.1, 10.89], [2.1, 2.1, 12.98], [0.0, 2.1, 12.98], [2.1, 0.0, 12.98], [0.0, 0.0, 15.08], [2.1, 2.1, 15.08], [2.1, 2.1, 17.18], [0.0, 2.1, 17.18], [2.1, 0.0, 17.18], [0.0, 0.0, 19.28], [2.1, 2.1, 19.28], [2.1, 2.1, 21.34], [0.0, 2.04, 21.39], [2.15, 0.0, 21.39], [8.37, 0.0, 23.43], [2.1, 2.1, 23.5], [2.1, 2.1, 25.52], [8.38, 2.51, 25.52], [1.69, 8.39, 25.53], [0.01, 4.2, 6.85], [2.09, 6.29, 6.7], [2.1, 6.29, 8.74], [8.39, 6.29, 8.77], [2.1, 4.19, 8.77], [0.0, 4.19, 10.92], [2.1, 6.29, 10.89], [2.1, 6.29, 12.98], [0.0, 6.29, 12.98], [2.1, 4.19, 12.98], [0.0, 4.19, 15.08], [2.1, 6.29, 15.08], [2.1, 6.29, 17.18], [0.0, 6.29, 17.18], [2.1, 4.19, 17.18], [0.0, 4.19, 19.28], [2.1, 6.29, 19.28], [2.1, 6.29, 21.33], [0.0, 6.34, 21.39], [2.05, 4.19, 21.39], [8.39, 4.22, 23.42], [2.09, 6.29, 23.46], [2.1, 6.29, 25.5], [0.03, 5.82, 25.69], [2.51, 4.2, 25.53], [4.2, 0.0, 6.85], [6.28, 2.09, 6.7], [6.29, 2.1, 8.74], [4.19, 2.09, 8.77], [6.29, 8.39, 8.77], [4.19, 8.39, 10.92], [6.29, 2.1, 10.89], [6.29, 2.1, 12.98], [4.19, 2.1, 12.98], [6.29, 0.0, 12.98], [4.19, 0.0, 15.08], [6.29, 2.1, 15.08], [6.29, 2.1, 17.18], [4.19, 2.1, 17.18], [6.29, 0.0, 17.18], [4.19, 0.0, 19.28], [6.29, 2.1, 19.28], [6.29, 2.1, 21.33], [4.19, 2.15, 21.39], [6.24, 8.39, 21.39], [4.2, 8.37, 23.43], [6.29, 2.1, 23.46], [6.29, 2.1, 25.49], [4.2, 1.69, 25.53], [6.76, 0.03, 25.69], [4.2, 4.2, 6.85], [6.28, 6.29, 6.7], [6.29, 6.29, 8.74], [4.19, 6.29, 8.77], [6.29, 4.19, 8.77], [4.19, 4.19, 10.92], [6.29, 6.29, 10.89], [6.29, 6.29, 12.98], [4.19, 6.29, 12.98], [6.29, 4.19, 12.98], [4.19, 4.19, 15.08], [6.29, 6.29, 15.08], [6.29, 6.29, 17.18], [4.19, 6.29, 17.18], [6.29, 4.19, 17.18], [4.19, 4.19, 19.28], [6.29, 6.29, 19.28], [6.29, 6.29, 21.37], [4.2, 6.23, 21.39], [6.35, 4.2, 21.39], [4.22, 4.2, 23.43], [6.3, 6.29, 23.52], [6.29, 6.3, 25.69], [4.17, 6.77, 25.68], [5.82, 4.17, 25.69], [4.62, 5.46, 38.1], [2.1, 6.3, 38.1], [3.78, 7.14, 36.13], [2.94, 4.62, 36.14], [4.62, 5.46, 34.1], [2.1, 6.3, 34.1], [3.78, 7.13, 32.09], [2.93, 4.64, 32.06], [4.54, 5.45, 30.0], [2.1, 6.3, 29.89], [3.89, 7.16, 27.9], [2.79, 4.57, 27.74], [6.3, 2.11, 38.1], [3.78, 2.94, 38.1], [5.45, 3.78, 36.13], [4.62, 1.27, 36.14], [6.29, 2.11, 34.1], [3.78, 2.95, 34.1], [5.46, 3.79, 32.09], [4.63, 1.27, 32.07], [6.3, 2.11, 29.89], [3.84, 2.96, 30.08], [5.44, 3.89, 27.9], [4.55, 1.42, 27.73], [1.26, 3.78, 38.1], [7.14, 4.62, 38.1], [0.42, 5.46, 36.13], [7.97, 2.95, 36.14], [1.26, 3.78, 34.1], [7.13, 4.62, 34.1], [0.41, 5.47, 32.09], [7.96, 2.94, 32.07], [1.24, 3.85, 30.07], [7.14, 4.55, 30.0], [0.31, 5.43, 27.9], [8.04, 2.79, 27.72], [2.94, 0.43, 38.1], [0.42, 1.26, 38.1], [2.1, 2.11, 36.13], [1.26, 7.98, 36.14], [2.94, 0.43, 34.1], [0.42, 1.27, 34.1], [2.1, 2.11, 32.06], [1.26, 7.96, 32.07], [2.96, 0.36, 30.07], [0.36, 1.24, 30.07], [2.1, 2.1, 28.49], [1.41, 8.04, 27.73], [7.97, 7.14, 38.1], [5.46, 7.98, 38.1], [7.13, 0.43, 36.13], [6.29, 6.3, 36.14], [7.97, 7.14, 34.1], [5.46, 7.98, 34.1], [7.13, 0.42, 32.09], [6.29, 6.3, 32.01], [8.04, 7.15, 30.0], [5.45, 8.05, 30.0], [7.16, 0.31, 27.9], [6.29, 6.3, 28.27]], "relaxed_positions_A": [[0.01, 0.0, 6.85], [2.09, 2.09, 6.7], [2.1, 2.1, 8.74], [8.39, 2.09, 8.77], [2.1, 8.39, 8.77], [0.0, 8.39, 10.92], [2.1, 2.1, 10.89], [2.1, 2.1, 12.98], [0.0, 2.1, 12.98], [2.1, 0.0, 12.98], [0.0, 0.0, 15.08], [2.1, 2.1, 15.08], [2.1, 2.1, 17.18], [0.0, 2.1, 17.18], [2.1, 0.0, 17.18], [0.0, 0.0, 19.28], [2.1, 2.1, 19.28], [2.1, 2.1, 21.37], [-0.0, 2.02, 21.36], [2.17, 0.0, 21.36], [8.37, 0.01, 23.46], [2.1, 2.1, 23.48], [2.1, 2.1, 25.56], [8.39, 2.49, 25.46], [1.71, 8.39, 25.46], [0.01, 4.2, 6.85], [2.09, 6.29, 6.7], [2.1, 6.29, 8.74], [8.39, 6.29, 8.77], [2.1, 4.19, 8.77], [0.0, 4.19, 10.92], [2.1, 6.29, 10.89], [2.1, 6.29, 12.98], [0.0, 6.29, 12.98], [2.1, 4.19, 12.98], [0.0, 4.19, 15.08], [2.1, 6.29, 15.08], [2.1, 6.29, 17.18], [0.0, 6.29, 17.18], [2.1, 4.19, 17.18], [0.0, 4.19, 19.28], [2.1, 6.29, 19.28], [2.1, 6.29, 21.35], [-0.0, 6.37, 21.37], [2.02, 4.2, 21.36], [8.4, 4.22, 23.46], [2.1, 6.29, 23.45], [2.1, 6.29, 25.5], [0.04, 5.83, 25.72], [2.49, 4.2, 25.47], [4.2, 0.0, 6.85], [6.28, 2.09, 6.7], [6.29, 2.1, 8.74], [4.19, 2.09, 8.77], [6.29, 8.39, 8.77], [4.19, 8.39, 10.92], [6.29, 2.1, 10.89], [6.29, 2.1, 12.98], [4.19, 2.1, 12.98], [6.29, 0.0, 12.98], [4.19, 0.0, 15.08], [6.29, 2.1, 15.08], [6.29, 2.1, 17.18], [4.19, 2.1, 17.18], [6.29, 0.0, 17.18], [4.19, 0.0, 19.28], [6.29, 2.1, 19.28], [6.29, 2.1, 21.35], [4.2, 2.17, 21.36], [6.22, 8.39, 21.37], [4.18, 8.37, 23.46], [6.29, 2.1, 23.45], [6.29, 2.1, 25.5], [4.2, 1.71, 25.47], [6.76, 0.04, 25.72], [4.2, 4.2, 6.85], [6.28, 6.29, 6.7], [6.29, 6.29, 8.74], [4.19, 6.29, 8.77], [6.29, 4.19, 8.77], [4.19, 4.19, 10.92], [6.29, 6.29, 10.89], [6.29, 6.29, 12.98], [4.19, 6.29, 12.98], [6.29, 4.19, 12.98], [4.19, 4.19, 15.08], [6.29, 6.29, 15.08], [6.29, 6.29, 17.18], [4.19, 6.29, 17.18], [6.29, 4.19, 17.18], [4.19, 4.19, 19.28], [6.29, 6.29, 19.28], [6.29, 6.29, 21.4], [4.2, 6.22, 21.37], [6.37, 4.2, 21.37], [4.22, 4.18, 23.46], [6.29, 6.29, 23.53], [6.29, 6.29, 25.74], [4.16, 6.76, 25.72], [5.83, 4.16, 25.72], [4.62, 5.46, 38.15], [2.1, 6.29, 38.15], [3.77, 7.14, 36.18], [2.94, 4.62, 36.19], [4.61, 5.46, 34.15], [2.1, 6.3, 34.15], [3.78, 7.12, 32.11], [2.94, 4.63, 32.12], [4.53, 5.46, 30.04], [2.1, 6.3, 29.82], [3.87, 7.17, 27.93], [2.79, 4.49, 27.62], [6.29, 2.1, 38.15], [3.78, 2.94, 38.15], [5.45, 3.78, 36.18], [4.61, 1.26, 36.19], [6.29, 2.1, 34.15], [3.78, 2.94, 34.15], [5.47, 3.78, 32.11], [4.63, 1.26, 32.12], [6.29, 2.1, 29.81], [3.86, 2.96, 30.11], [5.42, 3.88, 27.93], [4.49, 1.41, 27.62], [1.26, 3.78, 38.15], [7.13, 4.62, 38.15], [0.42, 5.46, 36.18], [7.97, 2.94, 36.19], [1.26, 3.78, 34.15], [7.13, 4.62, 34.15], [0.42, 5.47, 32.11], [7.96, 2.94, 32.12], [1.24, 3.86, 30.11], [7.13, 4.54, 30.04], [0.32, 5.42, 27.93], [8.1, 2.79, 27.62], [2.94, 0.42, 38.15], [0.42, 1.26, 38.15], [2.1, 2.1, 36.18], [1.26, 7.97, 36.19], [2.94, 0.42, 34.15], [0.42, 1.26, 34.15], [2.1, 2.1, 32.09], [1.26, 7.96, 32.12], [2.96, 0.34, 30.11], [0.34, 1.24, 30.11], [2.1, 2.1, 28.56], [1.41, 8.1, 27.62], [7.97, 7.13, 38.15], [5.46, 7.97, 38.15], [7.13, 0.42, 36.18], [6.29, 6.3, 36.19], [7.97, 7.14, 34.15], [5.45, 7.97, 34.15], [7.12, 0.42, 32.11], [6.29, 6.3, 32.06], [8.05, 7.13, 30.04], [5.46, 8.06, 30.04], [7.17, 0.32, 27.93], [6.29, 6.3, 28.32]], "largest_force_eV_per_A": 0.046}, "run_times": ["structure search with the learned potential PET-MAD and D3 (160 atoms): 368 s on 16 vCPUs (AMD EPYC).", "r²SCAN+rVV10 potentials and edges of a bulk crystal in our DFT code (5 atoms): 5 s on 16 vCPUs (AMD EPYC).", "HSE06 band edges of a bulk crystal in our DFT code (5 atoms): 5 s on 16 vCPUs (AMD EPYC).", "r²SCAN+rVV10 relaxation of a slab in our DFT code (160 atoms): 1,599 s on 16 vCPUs (AMD EPYC).", "r²SCAN+rVV10 single point of a slab in our DFT code, 7 runs (60 to 160 atoms): 65 to 577 s each on 16 vCPUs (AMD EPYC, Intel Xeon).", "r²SCAN+rVV10 relaxation of a slab in our DFT code, 6 runs (60 to 160 atoms): 38 to 545 s each on 16 vCPUs (AMD EPYC, Intel Xeon)."]}